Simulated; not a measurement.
{"series": "Single impacts of Ar on bare Si(100), with buckled dimers (p(2×2)), at 75° from the normal, aimed at point 1 of an evenly scattered sequence", "what_changes": "the impact's energy", "about": "These values are gathered from the members' own records, and the series may have further members that aren't given here. A pair of members is compared in the methods that have both. The methods disagree on it if two put it in opposite orders, each by more than any stated margin, and it's otherwise too close to tell if one is within that margin. Signs are counted likewise. A percentage is null where the mean size is within the margin. Agreement between methods doesn't show that they're right.", "quantities": [{"quantity": "the share of its energy that the projectile takes away, in %", "methods_and_checks": ["Each value is from one trajectory of a neutral atom into a slab at rest, by Born–Oppenheimer dynamics in VASP in the functional that is named. It hasn't been checked against measurements. The periodic cells are small, which can change what leaves and the damage. Such cells were tested against much larger ones with Ar, on a learned potential. Where either cell lost an atom off its top, both lost as many in about 70%. The counts of broken bonds differed by 28% of their mean. Bonds are judged by distance."], "members": [{"member": "25 eV", "note": "In r²SCAN: The Ar is reflected, and keeps 20.07 eV (80.3% of its energy). Nothing else leaves within 244 fs. No bond is left broken or new.", "r²SCAN": 80.3}, {"member": "50 eV", "note": "In r²SCAN: The Ar is reflected, and keeps 43.87 eV (87.7% of its energy). Nothing else leaves within 198 fs. Once relaxed, the slab's remaining atoms are within 0.9 Å of their places, and no bond between them is broken or new.", "r²SCAN": 87.7}]}, {"quantity": "the projectile's greatest depth beneath the host's highest atom, in Å", "methods_and_checks": ["Each value is from one trajectory of a neutral atom into a slab at rest, by Born–Oppenheimer dynamics in VASP in the functional that is named. It hasn't been checked against measurements."], "members": [{"member": "25 eV", "r²SCAN": -1.59}, {"member": "50 eV", "r²SCAN": -1.37}]}, {"quantity": "the greatest kinetic energy of any of the slab's atoms, in eV", "methods_and_checks": ["Each value is from one trajectory of a neutral atom into a slab at rest, by Born–Oppenheimer dynamics in VASP in the functional that is named. It hasn't been checked against measurements."], "members": [{"member": "25 eV", "r²SCAN": 2.42}, {"member": "50 eV", "r²SCAN": 3.11}]}, {"quantity": "the potential energy at the step with the greatest force on the projectile, in eV", "methods_and_checks": ["Single points in VASP on structures from one r²SCAN trajectory for each member, counted from the slab at rest and the projectile far away. All the methods share those structures, and what an impact leaves is partly chance, so their agreement doesn't make a jump between members a trend. No such energy has been checked against a measurement."], "members": [{"member": "25 eV", "r²SCAN": 2.98, "r²SCAN+rVV10": 2.87, "PBEsol": 2.59, "RPBE": 3.25}, {"member": "50 eV", "r²SCAN": 4.23, "r²SCAN+rVV10": 4.11, "PBEsol": 3.82, "RPBE": 4.54}], "agreement": {"margin": 0.2, "all methods": {"on_each_member's_sign": {"agree": 2, "disagree": 0}, "on_each_pair's_order": {"agree": 1, "disagree": 0}}, "r²SCAN+rVV10 against r²SCAN": {"on_each_member's_sign": {"agree": 2, "disagree": 0}, "on_each_pair's_order": {"agree": 1, "disagree": 0}, "mean_difference": -0.115, "mean_absolute_difference_as_percent_of_the_mean_size": 3.2, "mean_absolute_difference_in_changes_between_members_as_percent_of_their_mean_size": 0.8}, "PBEsol against r²SCAN": {"on_each_member's_sign": {"agree": 2, "disagree": 0}, "on_each_pair's_order": {"agree": 1, "disagree": 0}, "mean_difference": -0.4, "mean_absolute_difference_as_percent_of_the_mean_size": 11.1, "mean_absolute_difference_in_changes_between_members_as_percent_of_their_mean_size": 1.6}, "RPBE against r²SCAN": {"on_each_member's_sign": {"agree": 2, "disagree": 0}, "on_each_pair's_order": {"agree": 1, "disagree": 0}, "mean_difference": 0.29, "mean_absolute_difference_as_percent_of_the_mean_size": 8.0, "mean_absolute_difference_in_changes_between_members_as_percent_of_their_mean_size": 3.2}}}]}